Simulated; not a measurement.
{"material": "Cm AlGa₃N₄(010) [wurtzite (11-20)] on Pa-3 FeS₂(100)", "family": "junctions of semiconductors and insulators", "design": {"substrate": "FeS2", "film": "AlGa3N4", "fit": 1}, "method": "One abrupt interface between two stoichiometric slabs in vacuum, at 0 K, with the film strained to the substrate. Indices are on the axes of each space group's standard setting. Each crystal was relaxed beforehand in r²SCAN+rVV10 in VASP. The learned potential PET-MAD ranked its faces and endings, and with D3 chose the arrangement, and but for magnetic metals and some other magnets set the film's thinning and inner displacements and each slab's far face, which DFT holds as they are. r²SCAN+rVV10 in our DFT code (PAW, 480 eV, dipole correction) relaxed up to 6 Å on each side of the interface, and the same atoms of each slab alone, for up to three pairs of endings. The values are those of the pair with the highest work of separation less the cost of its two cuts, which is the potential's less what the bare slabs gain in DFT. Band edges are those of the unstrained bulk crystals in HSE06, plus any spin–orbit shift from r²SCAN in VASP, lined up by the atoms' potentials in each slab's middle, and followed to the interface along any field there.", "check_against_measurements": {"summary": "The valence offsets were compared with published measurements on 103 pairs, whatever face was measured, and the conduction offsets on 40, many of them derived from measured gaps. They were 0.91 and 0.93 eV off (root mean square). Half of the valence offsets were within 0.38 eV, but 19 missed by over 1 eV, and the worst by 3.9 eV. Sorted afterwards, those with a face that is said to be made neutral by a partly filled plane, or with a warning of a field, did no better than predicting no change, and those with a gap of over 6 eV were about 1.2 eV off. The work and the dipole are unchecked. About a fifth of the library was added after this comparison: most of its magnets, ordered alloys and semimetals, every crystal of over 24 atoms, and those with Pr, Nd or a noble gas.", "properties": {"valence offset": {"bar": "missed, with a mean error in a change of 0.92 eV, against a bar of 0.35 and 1.76 for predicting no change", "least_change_taken_as_resolved": "0.95 eV"}, "conduction offset": {"bar": "missed, with a mean error in a change of 0.70 eV, against a bar of 0.35 and 1.42 for predicting no change", "least_change_taken_as_resolved": "0.95 eV"}}}, "known_limit": "Our DFT code often warns that a k-mesh, which is shifted off Γ, lacks the crystal's symmetry. For 107 bulk crystals with that warning, the HSE06 gaps were within 0.1 eV of VASP's. Its effect on the slabs is untested.", "warnings": ["AlGa₃N₄ is a small ordered cell, which stands for a crystal whose mixed atoms are usually disordered. Its gap and band edges may differ from a random one's by a few tenths of an eV.", "Nothing tests how far the two crystals would react in time, or whether this interface could be grown. Other faces, endings or oxygen contents can give very different values."], "substrate": {"formula": "FeS2", "space_group": "Pa-3", "lattice_lengths_A": [5.389, 5.389, 5.389], "face": "(100)", "cells_in_the_ending": 1, "outer_planes_before_relaxing": "S₂, Fe₂ at 0.6 Å, S₂ at 1.2 Å, S₂ at 2.7 Å", "on_the_relaxed_bare_face": "each element's outermost atom lies at a depth of 0.0 Å for S and 0.7 Å for Fe", "hse06_gap_eV": 2.24, "r2scan_rvv10_gap_without_spin_orbit_coupling_eV": 0.92, "spin_orbit_coupling_included": false, "bare_ionisation_energy_eV": 6.44, "bare_electron_affinity_eV": 4.21}, "film": {"formula": "AlGa3N4", "space_group": "Cm", "lattice_lengths_A": [11.642, 3.161, 5.475], "face": "(010)", "cells_in_the_ending": 1, "outer_planes_before_relaxing": "AlGa₃N₄, AlGa₃N₄ at 1.6 Å", "on_the_relaxed_bare_face": "each element's outermost atom lies at a depth of 0.0 Å for N, 0.2 Å for Ga and 0.3 Å for Al", "note": "The lattice lengths are the unstrained crystal's, and the bare levels the strained film's.", "hse06_gap_eV": 3.73, "r2scan_rvv10_gap_without_spin_orbit_coupling_eV": 2.87, "spin_orbit_coupling_included": true, "bare_ionisation_energy_eV": 6.74, "bare_electron_affinity_eV": 3.01}, "fit": "1 cell of AlGa₃N₄(010) on 2 of FeS₂(100), with [001] along [010], in 58.1 Å² and 204 atoms; the film is strained by +4.9% and −1.6% in the plane and −0.4% along its normal", "values": {"valence_offset_eV": -0.27, "conduction_offset_eV": 1.23, "work_of_separation_J_per_m2": 2.34, "shortest_distance_across_A": 2.18, "interface_dipole_eV": 0.03, "alignment": "straddling (type I), with the lower conduction edge in FeS₂ and the higher valence edge in FeS₂"}, "standard_errors": {}, "definitions": {"valence_offset_eV": "The film's valence edge less the substrate's.", "conduction_offset_eV": "The film's conduction edge less the substrate's.", "work_of_separation_J_per_m2": "The energy to part the interface into two relaxed slabs, with the film still strained.", "shortest_distance_across_A": "The shortest distance between an atom of the substrate and one of the film.", "interface_dipole_eV": "How far joining raises the film's levels against the substrate's, from where a common vacuum level puts them."}, "search": ["the learned potential PET-MAD, with D3's dispersion, relaxed 32 placings, and has a work of separation of 2.23 J/m² for this one", "FeS₂ ends, before relaxing and in one cell of its face, in S₂, Fe₂ at 0.6 Å, S₂ at 1.2 Å, S₂ at 2.7 Å", "AlGa₃N₄ ends, before relaxing and in one cell of its face, in AlGa₃N₄, AlGa₃N₄ at 1.6 Å", "AlGa₃N₄'s indices are on its ordered cell's axes, and its (010) is the (11-20) face of its parent wurtzite"], "other_endings": [], "bonding": "shortest distance across 2.18 Å (N–Fe, the film's atom first); contacts within 1.17 times their covalent radii and 0.7 Å of both atoms' shortest: N–Fe 6.9 per nm² at 2.18–2.23 Å, Al–S 1.7 per nm² at 2.32 Å, Ga–S 5.2 per nm² at 2.34 Å", "structure": {"cell_A": [[5.389, 0.0, 0.0], [0.0, 10.778, 0.0], [0.0, 0.0, 56.0]], "symbols": "S S Fe Fe S S S S Fe Fe S S S S Fe Fe S S S S Fe Fe S S S S Fe Fe S S S S Fe Fe S S S S Fe Fe S S S S Fe Fe S S S S Fe Fe S S S S Fe Fe S S S S Fe Fe S S S S Fe Fe S S S S Fe Fe S S S S Fe Fe S S S S Fe Fe S S S S Fe Fe S S S S Fe Fe S S S S Fe Fe S S Ga Ga Ga Al N N N N Ga Ga Ga Al N N N N Ga Ga Ga Al N N N N Ga Ga Ga Al N N N N Ga Ga Ga Al N N N N Ga Ga Ga Al N N N N Ga Ga Ga Al N N N N Ga Ga Ga Al N N N N Ga Ga Ga Al N N N N Ga Ga Ga Al N N N N Ga Ga Ga Al N N N N Ga Ga Ga Al N N N N", "substrate_atoms": 108, "positions_from_the_learned_potential_A": [[3.34, 4.75, 7.23], [4.74, 2.06, 7.23], [5.34, 0.07, 7.95], [2.74, 2.76, 7.95], [2.06, 0.66, 8.37], [0.63, 3.36, 8.37], [3.32, 3.32, 9.9], [4.77, 0.63, 9.9], [5.38, 2.69, 10.51], [2.7, 10.77, 10.51], [2.07, 2.06, 11.13], [0.63, 4.76, 11.13], [3.31, 4.77, 12.57], [4.77, 2.08, 12.57], [0.0, 0.0, 13.19], [2.69, 2.69, 13.19], [2.08, 0.62, 13.81], [0.62, 3.31, 13.81], [3.31, 3.31, 15.27], [4.77, 0.62, 15.27], [0.0, 2.69, 15.89], [2.69, 0.0, 15.89], [2.08, 2.08, 16.51], [0.62, 4.77, 16.51], [3.31, 4.77, 17.96], [4.77, 2.08, 17.96], [0.0, 0.0, 18.58], [2.69, 2.69, 18.58], [2.08, 0.62, 19.2], [0.62, 3.31, 19.2], [3.31, 3.31, 20.66], [4.77, 0.62, 20.66], [0.0, 2.69, 21.28], [2.69, 0.0, 21.28], [2.08, 2.08, 21.9], [0.62, 4.77, 21.9], [3.31, 4.77, 23.35], [4.77, 2.08, 23.35], [0.0, 0.0, 23.97], [2.69, 2.69, 23.97], [2.08, 0.62, 24.59], [0.62, 3.31, 24.59], [3.31, 3.32, 26.03], [4.77, 0.62, 26.03], [5.38, 2.69, 26.64], [2.7, 0.0, 26.65], [2.07, 2.08, 27.28], [0.61, 4.78, 27.28], [3.33, 4.75, 28.72], [4.74, 2.05, 28.72], [0.01, 10.75, 29.37], [2.67, 2.67, 29.36], [2.05, 0.63, 29.89], [0.64, 3.32, 29.86], [3.34, 10.14, 7.23], [4.74, 7.45, 7.23], [5.34, 5.45, 7.95], [2.74, 8.15, 7.95], [2.06, 6.05, 8.37], [0.63, 8.75, 8.37], [3.32, 8.71, 9.9], [4.77, 6.02, 9.9], [5.38, 8.08, 10.51], [2.7, 5.38, 10.51], [2.07, 7.45, 11.13], [0.63, 10.15, 11.13], [3.31, 10.16, 12.57], [4.77, 7.46, 12.57], [0.0, 5.39, 13.19], [2.69, 8.08, 13.19], [2.08, 6.01, 13.81], [0.62, 8.7, 13.81], [3.31, 8.7, 15.27], [4.77, 6.01, 15.27], [0.0, 8.08, 15.89], [2.69, 5.39, 15.89], [2.08, 7.46, 16.51], [0.62, 10.16, 16.51], [3.31, 10.16, 17.96], [4.77, 7.46, 17.96], [0.0, 5.39, 18.58], [2.69, 8.08, 18.58], [2.08, 6.01, 19.2], [0.62, 8.7, 19.2], [3.31, 8.7, 20.66], [4.77, 6.01, 20.66], [0.0, 8.08, 21.28], [2.69, 5.39, 21.28], [2.08, 7.46, 21.9], [0.62, 10.16, 21.9], [3.31, 10.16, 23.35], [4.77, 7.46, 23.35], [0.0, 5.39, 23.97], [2.69, 8.08, 23.97], [2.08, 6.01, 24.59], [0.62, 8.7, 24.59], [3.31, 8.71, 26.04], [4.77, 6.01, 26.03], [5.38, 8.08, 26.65], [2.7, 5.39, 26.65], [2.08, 7.47, 27.28], [0.61, 10.17, 27.28], [3.33, 10.14, 28.72], [4.75, 7.44, 28.72], [0.02, 5.36, 29.37], [2.67, 8.06, 29.37], [2.06, 6.02, 29.87], [0.64, 8.71, 29.87], [2.04, 2.25, 48.54], [0.62, 10.33, 48.53], [2.07, 7.65, 48.54], [0.64, 4.97, 48.5], [2.25, 0.42, 48.67], [0.43, 8.51, 48.77], [2.21, 5.83, 48.73], [0.47, 3.19, 48.72], [4.92, 7.77, 47.24], [3.16, 5.09, 47.23], [4.93, 2.4, 47.23], [3.16, 10.49, 47.2], [4.98, 5.76, 47.18], [3.14, 3.09, 47.2], [4.91, 0.39, 47.19], [3.14, 8.54, 47.2], [2.24, 2.38, 45.59], [0.45, 10.47, 45.59], [2.25, 7.78, 45.59], [0.45, 5.09, 45.59], [2.29, 0.35, 45.6], [0.43, 8.47, 45.62], [2.22, 5.77, 45.61], [0.44, 3.13, 45.61], [4.94, 7.77, 44.04], [3.14, 5.09, 44.04], [4.95, 2.4, 44.04], [3.14, 10.48, 44.04], [4.98, 5.75, 44.04], [3.14, 3.09, 44.04], [4.91, 0.39, 44.04], [3.14, 8.52, 44.04], [2.25, 2.38, 42.46], [0.44, 10.48, 42.46], [2.25, 7.79, 42.47], [0.45, 5.09, 42.46], [2.29, 0.36, 42.46], [0.44, 8.48, 42.46], [2.21, 5.78, 42.46], [0.45, 3.13, 42.47], [4.94, 7.77, 40.89], [3.14, 5.09, 40.89], [4.95, 2.4, 40.89], [3.14, 10.48, 40.89], [4.98, 5.75, 40.89], [3.14, 3.09, 40.89], [4.91, 0.39, 40.89], [3.14, 8.52, 40.89], [2.25, 2.38, 39.32], [0.44, 10.48, 39.32], [2.25, 7.79, 39.32], [0.45, 5.09, 39.32], [2.29, 0.36, 39.32], [0.44, 8.48, 39.32], [2.21, 5.78, 39.32], [0.45, 3.13, 39.32], [4.94, 7.77, 37.74], [3.14, 5.09, 37.74], [4.95, 2.4, 37.74], [3.14, 10.48, 37.74], [4.98, 5.75, 37.74], [3.14, 3.09, 37.74], [4.91, 0.39, 37.74], [3.14, 8.52, 37.74], [2.24, 2.38, 36.17], [0.45, 10.47, 36.18], [2.25, 7.79, 36.17], [0.45, 5.09, 36.18], [2.28, 0.36, 36.18], [0.45, 8.48, 36.18], [2.21, 5.78, 36.18], [0.45, 3.14, 36.18], [4.93, 7.76, 34.64], [3.14, 5.08, 34.64], [4.94, 2.39, 34.64], [3.15, 10.48, 34.63], [4.98, 5.75, 34.6], [3.13, 3.08, 34.58], [4.91, 0.39, 34.59], [3.14, 8.52, 34.58], [2.23, 2.37, 32.99], [0.46, 10.47, 32.99], [2.24, 7.78, 32.99], [0.45, 5.09, 33.02], [2.28, 0.36, 33.08], [0.45, 8.48, 33.08], [2.2, 5.78, 33.08], [0.45, 3.14, 33.07], [4.86, 7.69, 31.63], [3.21, 5.01, 31.64], [4.87, 2.32, 31.63], [3.22, 10.41, 31.62], [4.96, 5.77, 31.46], [3.14, 3.09, 31.39], [4.9, 0.4, 31.42], [3.16, 8.54, 31.41]], "relaxed_positions_A": [[3.34, 4.75, 7.23], [4.74, 2.06, 7.23], [5.34, 0.07, 7.95], [2.74, 2.76, 7.95], [2.06, 0.66, 8.37], [0.63, 3.36, 8.37], [3.32, 3.32, 9.9], [4.77, 0.63, 9.9], [5.38, 2.69, 10.51], [2.7, 10.77, 10.51], [2.07, 2.06, 11.13], [0.63, 4.76, 11.13], [3.31, 4.77, 12.57], [4.77, 2.08, 12.57], [0.0, 0.0, 13.19], [2.69, 2.69, 13.19], [2.08, 0.62, 13.81], [0.62, 3.31, 13.81], [3.31, 3.31, 15.27], [4.77, 0.62, 15.27], [0.0, 2.69, 15.89], [2.69, 0.0, 15.89], [2.08, 2.08, 16.51], [0.62, 4.77, 16.51], [3.31, 4.77, 17.96], [4.77, 2.08, 17.96], [0.0, 0.0, 18.58], [2.69, 2.69, 18.58], [2.08, 0.62, 19.2], [0.62, 3.31, 19.2], [3.31, 3.31, 20.66], [4.77, 0.62, 20.66], [0.0, 2.69, 21.28], [2.69, 0.0, 21.28], [2.08, 2.08, 21.9], [0.62, 4.77, 21.9], [3.31, 4.77, 23.35], [4.77, 2.08, 23.35], [0.0, 0.0, 23.97], [2.69, 2.69, 23.97], [2.08, 0.62, 24.59], [0.62, 3.31, 24.59], [3.31, 3.31, 26.03], [4.77, 0.62, 26.04], [5.38, 2.68, 26.65], [2.7, -0.01, 26.66], [2.08, 2.07, 27.29], [0.61, 4.77, 27.29], [3.33, 4.74, 28.73], [4.75, 2.05, 28.73], [0.01, 10.74, 29.38], [2.67, 2.66, 29.37], [2.05, 0.62, 29.91], [0.64, 3.32, 29.89], [3.34, 10.14, 7.23], [4.74, 7.45, 7.23], [5.34, 5.45, 7.95], [2.74, 8.15, 7.95], [2.06, 6.05, 8.37], [0.63, 8.75, 8.37], [3.32, 8.71, 9.9], [4.77, 6.02, 9.9], [5.38, 8.08, 10.51], [2.7, 5.38, 10.51], [2.07, 7.45, 11.13], [0.63, 10.15, 11.13], [3.31, 10.16, 12.57], [4.77, 7.46, 12.57], [0.0, 5.39, 13.19], [2.69, 8.08, 13.19], [2.08, 6.01, 13.81], [0.62, 8.7, 13.81], [3.31, 8.7, 15.27], [4.77, 6.01, 15.27], [0.0, 8.08, 15.89], [2.69, 5.39, 15.89], [2.08, 7.46, 16.51], [0.62, 10.16, 16.51], [3.31, 10.16, 17.96], [4.77, 7.46, 17.96], [0.0, 5.39, 18.58], [2.69, 8.08, 18.58], [2.08, 6.01, 19.2], [0.62, 8.7, 19.2], [3.31, 8.7, 20.66], [4.77, 6.01, 20.66], [0.0, 8.08, 21.28], [2.69, 5.39, 21.28], [2.08, 7.46, 21.9], [0.62, 10.16, 21.9], [3.31, 10.16, 23.35], [4.77, 7.46, 23.35], [0.0, 5.39, 23.97], [2.69, 8.08, 23.97], [2.08, 6.01, 24.59], [0.62, 8.7, 24.59], [3.31, 8.7, 26.04], [4.77, 6.01, 26.04], [5.38, 8.07, 26.65], [2.7, 5.38, 26.65], [2.08, 7.46, 27.29], [0.61, 10.16, 27.29], [3.33, 10.13, 28.74], [4.76, 7.44, 28.73], [0.02, 5.35, 29.38], [2.68, 8.06, 29.37], [2.06, 6.01, 29.89], [0.64, 8.71, 29.89], [2.05, 2.26, 48.6], [0.62, 10.34, 48.59], [2.07, 7.66, 48.6], [0.64, 4.98, 48.57], [2.25, 0.44, 48.73], [0.43, 8.52, 48.83], [2.21, 5.84, 48.79], [0.47, 3.21, 48.78], [4.92, 7.79, 47.3], [3.16, 5.1, 47.29], [4.93, 2.42, 47.29], [3.16, 10.51, 47.26], [4.98, 5.77, 47.24], [3.14, 3.11, 47.26], [4.91, 0.41, 47.25], [3.14, 8.55, 47.26], [2.24, 2.39, 45.65], [0.45, 10.48, 45.65], [2.25, 7.79, 45.65], [0.46, 5.1, 45.65], [2.29, 0.37, 45.66], [0.43, 8.48, 45.68], [2.23, 5.79, 45.67], [0.44, 3.14, 45.67], [4.94, 7.78, 44.1], [3.14, 5.1, 44.1], [4.95, 2.41, 44.1], [3.14, 10.49, 44.1], [4.99, 5.76, 44.1], [3.14, 3.1, 44.1], [4.91, 0.4, 44.1], [3.15, 8.53, 44.1], [2.25, 2.39, 42.53], [0.45, 10.49, 42.53], [2.26, 7.8, 42.53], [0.45, 5.1, 42.52], [2.29, 0.37, 42.53], [0.44, 8.49, 42.53], [2.21, 5.79, 42.53], [0.45, 3.14, 42.53], [4.94, 7.78, 40.95], [3.14, 5.1, 40.95], [4.95, 2.41, 40.95], [3.14, 10.49, 40.95], [4.99, 5.76, 40.95], [3.14, 3.1, 40.95], [4.91, 0.4, 40.95], [3.15, 8.53, 40.95], [2.25, 2.39, 39.38], [0.45, 10.49, 39.38], [2.26, 7.8, 39.38], [0.45, 5.1, 39.38], [2.29, 0.37, 39.38], [0.44, 8.49, 39.38], [2.21, 5.79, 39.38], [0.45, 3.14, 39.38], [4.94, 7.78, 37.8], [3.14, 5.1, 37.8], [4.95, 2.41, 37.8], [3.14, 10.49, 37.8], [4.99, 5.76, 37.8], [3.14, 3.1, 37.8], [4.91, 0.4, 37.8], [3.15, 8.53, 37.8], [2.25, 2.39, 36.23], [0.45, 10.49, 36.23], [2.26, 7.8, 36.23], [0.45, 5.11, 36.23], [2.28, 0.38, 36.24], [0.45, 8.49, 36.24], [2.21, 5.8, 36.24], [0.45, 3.15, 36.24], [4.94, 7.78, 34.69], [3.14, 5.09, 34.69], [4.95, 2.41, 34.69], [3.15, 10.5, 34.69], [4.98, 5.76, 34.66], [3.14, 3.1, 34.64], [4.92, 0.4, 34.65], [3.14, 8.54, 34.64], [2.24, 2.39, 33.03], [0.45, 10.49, 33.04], [2.25, 7.81, 33.04], [0.45, 5.11, 33.06], [2.29, 0.38, 33.13], [0.45, 8.5, 33.13], [2.21, 5.8, 33.14], [0.45, 3.16, 33.13], [4.86, 7.72, 31.67], [3.21, 5.04, 31.68], [4.87, 2.34, 31.67], [3.22, 10.43, 31.67], [4.95, 5.8, 31.52], [3.14, 3.12, 31.45], [4.9, 0.43, 31.48], [3.16, 8.56, 31.47]], "largest_force_eV_per_A": 0.04}, "run_times": ["structure search with the learned potential PET-MAD and D3 (204 atoms): 495 s on 16 vCPUs (AMD EPYC).", "r²SCAN+rVV10 potentials and edges of a bulk crystal in our DFT code, 2 runs (8 to 12 atoms): 8 to 13 s each on 16 vCPUs (AMD EPYC, Intel Xeon).", "HSE06 band edges of a bulk crystal in our DFT code, 2 runs (8 to 12 atoms): 9 to 14 s each on 16 vCPUs (AMD EPYC, Intel Xeon).", "r²SCAN+rVV10 relaxation of a slab in our DFT code, 3 runs (96 to 204 atoms): 67 to 1,147 s each on 16 vCPUs (AMD EPYC, Intel Xeon).", "r²SCAN+rVV10 single point of a slab in our DFT code, 3 runs (96 to 204 atoms): 30 to 139 s each on 16 vCPUs (AMD EPYC)."]}